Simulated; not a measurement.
{"series": "Mo clusters on hydroxylated α-Al₂O₃(0001), with 15.3 bridging OH per nm²", "what_changes": "the number of atoms", "about": "These values are gathered from the members' own records, and the series may have further members that aren't given here. A pair of members is compared in the methods that have both. The methods disagree on it if two put it in opposite orders, each by more than any stated margin, and it's otherwise too close to tell if one is within that margin. Signs are counted likewise. A percentage is null where the mean size is within the margin. Agreement between methods doesn't show that they're right.", "quantities": [{"quantity": "heaped less flat, for the whole cluster (positive if flat is lower), in eV", "methods_and_checks": ["Slab DFT in our DFT code, on the lowest flat and heaped clusters that a search with learned potentials and DFT found. Each semilocal method relaxed those, and any hybrid's or VASP's values are single points. A positive binding is a gain. One that breaks or much stretches a bond of the slab counts as reacted, and is used only where no other was found, or where most clusters react. A cluster is heaped if an atom sits on top of others, or stands over 1.2 Å above one and clearly further from the slab, so an upright one counts. Any other is called flat, and can be tilted, puckered or even three-dimensional. Either may be a saddle. This method missed our own marks against measurements. In r²SCAN+rVV10, dimers' binding on metals had a median error of 47% (0.09 eV; always guessing the measured median gives 34%), too strong in 6 of 14, with the right sign in 10 of 11 changes over 0.1 eV. Lone atoms' binding, nearly all on metals, had a median error of 26% (0.53 eV; always guessing the measured median gives 15%), too strong in 21 of 26, with the right sign in 48 of 62 changes over 0.1 eV. Whether the flat cluster of six is the lower gave the observed wetting in 50 of 59 pairs, and wrongly said 'wets' in 9 and 'does not wet' in 0, while guessing that metals alone are wetted gets 50. No nitride, silica or passivated face was among these. The search can miss a form's lowest cluster, and the slab, its mesh or a sheet's cell can be too small. A search of twice the effort from another seed, on 25 random pairs whose surface mostly stays intact, ended over 0.1 eV lower for 8 of 129 structures and as much higher for 1 (by at most 1.2 eV, or 11% of that one's binding against free atoms). It found 6 forms that the first hadn't, and missed 3. With a denser mesh (and a metal one layer thicker) or a wider sheet, the binding per atom of 12 clusters of four against free atoms moved by at most 0.09 eV (2%). Heaped less flat moved by at most 0.11 eV (10% of its mean size), but for one case whose new search missed the lowest heap, by 2.0 eV."], "members": [{"member": "2 atoms", "note": "Its flat form's atoms differ in height by 1.1 Å, so that form isn't a level layer. Its own record lists doubts.", "r²SCAN+rVV10": -0.26, "PBEsol": -0.25, "rev-vdW-DF2": -0.2, "HSE06+D3(BJ)": -0.24}, {"member": "3 atoms", "note": "Its flat form's atoms differ in height by 1.1 Å, so that form isn't a level layer. Its own record lists doubts.", "r²SCAN+rVV10": -0.01, "PBEsol": -0.03, "rev-vdW-DF2": -0.05}, {"member": "4 atoms", "note": "Its flat form's atoms differ in height by 1.1 Å, so that form isn't a level layer. Its own record lists doubts.", "r²SCAN+rVV10": -0.14, "PBEsol": -0.11, "rev-vdW-DF2": -0.23, "HSE06+D3(BJ)": -0.04}, {"member": "5 atoms", "note": "Its flat form's atoms differ in height by 1.1 Å, so that form isn't a level layer. A reacted structure lies 1.4 eV lower in r²SCAN+rVV10. Its own record lists doubts.", "r²SCAN+rVV10": -2.07}], "agreement": {"margin": 0.05, "all methods": {"on_each_member's_sign": {"agree": 1, "disagree": 0, "too_close_to_tell": 2}, "on_each_pair's_order": {"agree": 2, "disagree": 0, "too_close_to_tell": 1}}, "PBEsol against r²SCAN+rVV10": {"on_each_member's_sign": {"agree": 2, "disagree": 0, "too_close_to_tell": 1}, "on_each_pair's_order": {"agree": 3, "disagree": 0}, "mean_difference": 0.00667, "mean_absolute_difference_as_percent_of_the_mean_size": 14.6, "mean_absolute_difference_in_changes_between_members_as_percent_of_their_mean_size": 20.0}, "rev-vdW-DF2 against r²SCAN+rVV10": {"on_each_member's_sign": {"agree": 2, "disagree": 0, "too_close_to_tell": 1}, "on_each_pair's_order": {"agree": 2, "disagree": 0, "too_close_to_tell": 1}, "mean_difference": -0.0233, "mean_absolute_difference_as_percent_of_the_mean_size": 46.3, "mean_absolute_difference_in_changes_between_members_as_percent_of_their_mean_size": 60.0}, "HSE06+D3(BJ) against r²SCAN+rVV10": {"on_each_member's_sign": {"agree": 1, "disagree": 0, "too_close_to_tell": 1}, "on_each_pair's_order": {"agree": 1, "disagree": 0}, "mean_difference": 0.06, "mean_absolute_difference_as_percent_of_the_mean_size": 30.0, "mean_absolute_difference_in_changes_between_members_as_percent_of_their_mean_size": 66.7}}}, {"quantity": "binding of the last atom, against a lone adatom, in eV", "methods_and_checks": ["Slab DFT in our DFT code, on the lowest flat and heaped clusters that a search with learned potentials and DFT found. Each semilocal method relaxed those, and any hybrid's or VASP's values are single points. A positive binding is a gain. One that breaks or much stretches a bond of the slab counts as reacted, and is used only where no other was found, or where most clusters react. A cluster is heaped if an atom sits on top of others, or stands over 1.2 Å above one and clearly further from the slab, so an upright one counts. Any other is called flat, and can be tilted, puckered or even three-dimensional. Either may be a saddle. This method missed our own marks against measurements. In r²SCAN+rVV10, dimers' binding on metals had a median error of 47% (0.09 eV; always guessing the measured median gives 34%), too strong in 6 of 14, with the right sign in 10 of 11 changes over 0.1 eV. Lone atoms' binding, nearly all on metals, had a median error of 26% (0.53 eV; always guessing the measured median gives 15%), too strong in 21 of 26, with the right sign in 48 of 62 changes over 0.1 eV. Whether the flat cluster of six is the lower gave the observed wetting in 50 of 59 pairs, and wrongly said 'wets' in 9 and 'does not wet' in 0, while guessing that metals alone are wetted gets 50. No nitride, silica or passivated face was among these. The search can miss a form's lowest cluster, and the slab, its mesh or a sheet's cell can be too small. A search of twice the effort from another seed, on 25 random pairs whose surface mostly stays intact, ended over 0.1 eV lower for 8 of 129 structures and as much higher for 1 (by at most 1.2 eV, or 11% of that one's binding against free atoms). It found 6 forms that the first hadn't, and missed 3. With a denser mesh (and a metal one layer thicker) or a wider sheet, the binding per atom of 12 clusters of four against free atoms moved by at most 0.09 eV (2%). Heaped less flat moved by at most 0.11 eV (10% of its mean size), but for one case whose new search missed the lowest heap, by 2.0 eV."], "members": [{"member": "2 atoms", "note": "Its flat form's atoms differ in height by 1.1 Å, so that form isn't a level layer. Its own record lists doubts.", "r²SCAN+rVV10": 2.88, "PBEsol": 4.98, "rev-vdW-DF2": 4.66, "HSE06+D3(BJ)": 2.51}, {"member": "3 atoms", "note": "Its flat form's atoms differ in height by 1.1 Å, so that form isn't a level layer. Its own record lists doubts.", "r²SCAN+rVV10": 1.82, "PBEsol": 3.31, "rev-vdW-DF2": 2.92}, {"member": "4 atoms", "note": "Its flat form's atoms differ in height by 1.1 Å, so that form isn't a level layer. Its own record lists doubts.", "r²SCAN+rVV10": 3.1, "PBEsol": 4.3, "rev-vdW-DF2": 3.95}, {"member": "5 atoms", "note": "Its flat form's atoms differ in height by 1.1 Å, so that form isn't a level layer. A reacted structure lies 1.4 eV lower in r²SCAN+rVV10. Its own record lists doubts.", "r²SCAN+rVV10": 3.7, "PBEsol": 5.13, "rev-vdW-DF2": 4.72}, {"member": "6 atoms", "note": "A reacted structure lies 1.9 eV lower in r²SCAN+rVV10. Its own record lists doubts.", "r²SCAN+rVV10": 3.4, "PBEsol": 5.01, "rev-vdW-DF2": 4.51}], "agreement": {"margin": 0.05, "all methods": {"on_each_member's_sign": {"agree": 5, "disagree": 0}, "on_each_pair's_order": {"agree": 8, "disagree": 2}}, "PBEsol against r²SCAN+rVV10": {"on_each_member's_sign": {"agree": 5, "disagree": 0}, "on_each_pair's_order": {"agree": 8, "disagree": 1, "too_close_to_tell": 1}, "mean_difference": 1.57, "mean_absolute_difference_as_percent_of_the_mean_size": 52.6, "mean_absolute_difference_in_changes_between_members_as_percent_of_their_mean_size": 46.3}, "rev-vdW-DF2 against r²SCAN+rVV10": {"on_each_member's_sign": {"agree": 5, "disagree": 0}, "on_each_pair's_order": {"agree": 8, "disagree": 2}, "mean_difference": 1.17, "mean_absolute_difference_as_percent_of_the_mean_size": 39.3, "mean_absolute_difference_in_changes_between_members_as_percent_of_their_mean_size": 45.6}}}, {"quantity": "energy per atom over the bulk metal, in eV", "methods_and_checks": ["Slab DFT in our DFT code, on the lowest flat and heaped clusters that a search with learned potentials and DFT found. Each semilocal method relaxed those, and any hybrid's or VASP's values are single points. A positive binding is a gain. One that breaks or much stretches a bond of the slab counts as reacted, and is used only where no other was found, or where most clusters react. A cluster is heaped if an atom sits on top of others, or stands over 1.2 Å above one and clearly further from the slab, so an upright one counts. Any other is called flat, and can be tilted, puckered or even three-dimensional. Either may be a saddle. This method missed our own marks against measurements. In r²SCAN+rVV10, dimers' binding on metals had a median error of 47% (0.09 eV; always guessing the measured median gives 34%), too strong in 6 of 14, with the right sign in 10 of 11 changes over 0.1 eV. Lone atoms' binding, nearly all on metals, had a median error of 26% (0.53 eV; always guessing the measured median gives 15%), too strong in 21 of 26, with the right sign in 48 of 62 changes over 0.1 eV. Whether the flat cluster of six is the lower gave the observed wetting in 50 of 59 pairs, and wrongly said 'wets' in 9 and 'does not wet' in 0, while guessing that metals alone are wetted gets 50. No nitride, silica or passivated face was among these. The search can miss a form's lowest cluster, and the slab, its mesh or a sheet's cell can be too small. A search of twice the effort from another seed, on 25 random pairs whose surface mostly stays intact, ended over 0.1 eV lower for 8 of 129 structures and as much higher for 1 (by at most 1.2 eV, or 11% of that one's binding against free atoms). It found 6 forms that the first hadn't, and missed 3. With a denser mesh (and a metal one layer thicker) or a wider sheet, the binding per atom of 12 clusters of four against free atoms moved by at most 0.09 eV (2%). Heaped less flat moved by at most 0.11 eV (10% of its mean size), but for one case whose new search missed the lowest heap, by 2.0 eV."], "members": [{"member": "2 atoms", "note": "Its flat form's atoms differ in height by 1.1 Å, so that form isn't a level layer. Its own record lists doubts.", "r²SCAN+rVV10": 4.0, "PBEsol": 4.2, "rev-vdW-DF2": 3.91}, {"member": "3 atoms", "note": "Its flat form's atoms differ in height by 1.1 Å, so that form isn't a level layer. Its own record lists doubts.", "r²SCAN+rVV10": 3.87, "PBEsol": 3.93, "rev-vdW-DF2": 3.71}, {"member": "4 atoms", "note": "Its flat form's atoms differ in height by 1.1 Å, so that form isn't a level layer. Its own record lists doubts.", "r²SCAN+rVV10": 3.49, "PBEsol": 3.55, "rev-vdW-DF2": 3.35}, {"member": "5 atoms", "note": "Its flat form's atoms differ in height by 1.1 Å, so that form isn't a level layer. A reacted structure lies 1.4 eV lower in r²SCAN+rVV10. Its own record lists doubts.", "r²SCAN+rVV10": 3.14, "PBEsol": 3.15, "rev-vdW-DF2": 2.99}, {"member": "6 atoms", "note": "A reacted structure lies 1.9 eV lower in r²SCAN+rVV10. Its own record lists doubts.", "r²SCAN+rVV10": 2.96, "PBEsol": 2.9, "rev-vdW-DF2": 2.78}], "agreement": {"margin": 0.04, "all methods": {"on_each_member's_sign": {"agree": 5, "disagree": 0}, "on_each_pair's_order": {"agree": 10, "disagree": 0}}, "PBEsol against r²SCAN+rVV10": {"on_each_member's_sign": {"agree": 5, "disagree": 0}, "on_each_pair's_order": {"agree": 10, "disagree": 0}, "mean_difference": 0.054, "mean_absolute_difference_as_percent_of_the_mean_size": 2.2, "mean_absolute_difference_in_changes_between_members_as_percent_of_their_mean_size": 20.3}, "rev-vdW-DF2 against r²SCAN+rVV10": {"on_each_member's_sign": {"agree": 5, "disagree": 0}, "on_each_pair's_order": {"agree": 10, "disagree": 0}, "mean_difference": -0.144, "mean_absolute_difference_as_percent_of_the_mean_size": 4.1, "mean_absolute_difference_in_changes_between_members_as_percent_of_their_mean_size": 7.1}}}]}